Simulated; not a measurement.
{"formula": "HoIrF7", "space_group": "P2_1", "property": "magnetic ground state among collinear orders", "method": {"name": "r²SCAN", "program": "our DFT code", "known_error": "On insulators without a U in our tests, it told rightly whether a magnet has a net moment or is an antiferromagnet in 124 of 135, missed measured ordered moments by 0.4 μB on average, and gave an order to 9 of 22 that really have none. Its competing phases and elements may have used any of our builds. Put on one zero, their energies agreed within 0.13 meV per atom in nine of ten, but about one magnetic run in fifty ended in another state."}, "notes": ["The moments are spins alone, and a site's is that within a sphere whose radius is about 0.4 of its atom's shortest bond. That holds only a third to three quarters of a 4d or 5d ion's spin.", "A label such as F2 counts that element's sites, in the structure's order.", "The values with spin–orbit coupling rest on a further run, with no atom moved and the spins started along c. All the others leave it out. That run, and the one without it on the same k-points, are VASP's in r²SCAN, since our DFT code can't add it with our PAW files that hold 4f electrons in the core. VASP's hold them there too.", "Ho is calculated as trivalent, with its 4f electrons held in the core, so their moment and levels are left out. Its PAW file is pslibrary's, regenerated with an added f projector that was set by agreement with VASP.", "The ground state's values with spin–orbit coupling are our DFT code's without it, plus the changes that VASP finds in r²SCAN, since our DFT code can't add it with our PAW files that hold 4f electrons in the core.", "The magnetic orders were compared without spin–orbit coupling, which is strong on Ir, and can change which is lowest."], "caution": "Some of these results are doubtful; see the notes after them.", "structure": {"cell": {"a": 5.802, "b": 5.531, "c": 8.075, "beta": 103.28}, "sites": [["Ho", "2a", 0.1499, 0, 0.19], ["Ir", "2a", 0.3187, 0.9881, 0.7252], ["F", "2a", 0.0592, 0.2985, 0.0154], ["F", "2a", 0.1254, 0.2749, 0.7082], ["F", "2a", 0.0364, 0.778, 0.6876], ["F", "2a", 0.2849, 0.988, 0.4829], ["F", "2a", 0.3676, 0.9752, 0.968], ["F", "2a", 0.4933, 0.2003, 0.2649], ["F", "2a", 0.3894, 0.686, 0.2442]], "relaxed_in": "r²SCAN", "starting_structure": "a guess, made by putting other elements into another crystal's structure, and relaxing or resizing it with learned potentials"}, "values": {"magnetic_order_without_4f_moments": "ferromagnetic", "kind_of_order_is_decided_in_this_method": false, "net_moment_without_4f_moments_μB_per_formula_unit": 1.0, "magnetisation_without_4f_moments_T": 0.092, "site_moments_without_4f_moments_μB": {"Ir": 0.5, "F2": 0.06, "F4": 0.07, "F5": 0.07, "F6": 0.05}, "with_spin_orbit": {"sizes_of_spin_moments_without_4f_moments_μB": {"Ir": 0.3}, "net_spin_moment_without_4f_moments_μB_per_formula_unit": 0.61}, "without_it_on_the_same_k_points": {"sizes_of_spin_moments_without_4f_moments_μB": {"Ir": 0.51}, "net_spin_moment_without_4f_moments_μB_per_formula_unit": 1.0}, "list_of_orders": [{"order": "parallel spins", "energy_meV_per_magnetic_atom": 0}, {"order": "spins opposed in all of the Ir–Ir pairs at 5.24 Å, none at 5.33 Å, none at 5.37 Å and none at 5.80 Å", "energy_meV_per_magnetic_atom": 0.1}, {"order": "spins opposed in none of the Ir–Ir pairs at 5.24 Å, all at 5.33 Å, none at 5.37 Å and all at 5.80 Å", "energy_meV_per_magnetic_atom": 0.6}, {"order": "spins opposed in all of the Ir–Ir pairs at 5.24 Å, all at 5.33 Å, none at 5.37 Å and all at 5.80 Å", "energy_meV_per_magnetic_atom": 0.6}]}, "ground_state": {"method": "r²SCAN", "program": "our DFT code", "energy_above_hull_meV_per_atom": 0}, "notes_on_the_results": {"notes": ["By their coarse meshes of k-points, the list's energies can be several meV off.", "The crystal's relaxation moved far from the starting structure.", "The magnetic order is undecided, since the lowest states are too close to rank with confidence. One of them has opposed spins and no net moment, and the values are for another.", "This is the lowest state found from 11 collinear starts. The list's distances and energies, per Ir, are from rougher runs with fewer k-points, on the structure relaxed from parallel spins. With the full k-points, and relaxed only where that promised a gain, the best other state lies 0.1 meV per Ir higher. The gap depends on the order: in r²SCAN and on the same k-points, another state, with opposed spins and no net moment, has a gap that is 0.06 eV wider. The list leaves out further states, from +0.8 up.", "Without a U, the gap in r²SCAN of a compound with moments on an open d shell can be several times too narrow."]}}